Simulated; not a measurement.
{"reaction": "MoO2F2 + (CH3)2NNH2 → MoO2(CH3N(CH3)NH)F + HF", "what": "Protolysis in the gas: the CH3N(CH3)NH of (CH3)2NNH2 takes the place of F on Mo, and that leaves with its H.", "about": "One reaction of two uncharged molecules in the gas. The first is a precursor for atomic layer or chemical vapour deposition, a fragment of one or the product of its earlier exchanges, and the other a co-reactant, etchant, by-product or radical that it may meet. Such reactions run where doses overlap, and are only analogues of those on a surface. The reaction was listed by rule, so the same pair may react faster in another way, and its molecules may never have been made. Each is taken as a monomer, though some, such as BH3 and many of Al's, dimerise. Formulas show which atoms are joined, and no multiple bonds.", "method": {"program": "PySCF 2.15.1, in Gaussian basis sets with density fitting. Elements beyond Kr have scalar-relativistic core potentials, and lighter ones no relativity.", "search": "The learned potential OrbMol-v2 searched each molecule's shapes, conformers and spins. It sought the path from random guesses with the bonds half made, and by drawing the free molecules together, and followed each saddle down on both sides. Isomers of one complex are taken to interconvert freely.", "structures": "The lowest few forms of each molecule and the lowest path's saddles were relaxed in ωB97X-D3(BJ), in def2-TZVP with def2-SVP on C and H. So were that path's intermediates, and the reactants' complex and the deepest one where the potential binds them by over 34 kJ/mol, in one whole spin. That functional also gave the harmonic vibrations (by finite differences), the dipoles, the Mayer bond orders and the Hirshfeld charges, whose free atoms are spherical, spin-restricted Hartree–Fock ones.", "energies": "Single points on those structures in def2-TZVPD, with no counterpoise correction. ωB97M-V is the main method, and each molecule has the spin that is lowest in it. Open shells are unrestricted, and so is a singlet saddle, pair's complex or molecule with a partly filled d shell, where ωB97X-D3(BJ) finds that lower. Those states were tested for stability only in that functional, from which the others start. The d⁰ molecules of Cr, Ru and Os were tested too, unless a doubt says otherwise, but are taken as open shells only where all four functionals prefer that by 8 kJ/mol or more, since exact exchange favours it. Other singlet molecules are restricted and untested. r²SCAN has no exact exchange, and usually puts barriers too low. Spin–orbit coupling is left out, but for the levels of free O, OH and halogen atoms, which are from separate first-order PBE0 runs in our DFT code.", "CCSD(T)": "On restricted Hartree–Fock orbitals with a frozen core, in def2-TZVPP, plus MP2's change on going to def2-QZVPP. It isn't extrapolated to a complete basis. Transition metals' outer s and p shells, and the d shells of Ga to Br and In to I, are correlated in these valence bases with no counterpoise correction, which overbinds their saddles and complexes (by up to 26 kJ/mol, or 39%, in a few tests in MP2).", "thermal_terms": "Ideal gases at 1 bar, of rigid rotors with unscaled harmonic vibrations, each in one conformer. The entropy of modes under about 100 cm⁻¹ is damped by Grimme's formula. All the methods share these terms.", "rates": "Transition-state theory from the free reactants over each saddle, with Eckart's tunnelling. That is in series with their meeting, as hard spheres 5 Å across, and with the products' parting, by detailed balance with such a meeting (or for a single product, with its falling apart at kT/h). They're forward rates, in the limit of high pressure, with any complex in a steady state. An error of 10 kJ/mol changes one eightfold at 300 °C. The shared entropies' error can be tenfold too, and isn't in the spread."}, "known_errors": ["Against measurements on small molecules, ωB97M-V missed three of our five marks. Its reaction enthalpies are off by 7 kJ/mol on average (8%) in 27 cases with no transition metal, which passed, and by 20 (24%) in 14 with one, which missed. Its 16 rates of abstraction are off threefold on average, which passed. Its 12 other rates are off twentyfold, and their changes between like cases by 106%, which missed. The worst are its only two of transition metals: Ti(NMe2)4 with NH3 is ten million times too slow, for no known reason, and Fe(CO)4 with H2, which changes spin, 20,000 times too fast. Its 20 activation energies are off by 7 kJ/mol (42%), which missed. In that order CCSD(T), which lacks that Ti case, is off by 6%, 16%, elevenfold, eightfold and 21%. Four more cases have no calculated rate. Nearly all the rates are of silanes and germanes, and none is of Mo, W, Ru, Rh or Ir, nor of an exchange between centres, a silylation, an addition to an oxo or a transfer of O.", "In 47 random cases with a rate, most of them small, a separate search from other random starts gave one over ten times higher in 1 (2%), by 300,000 times, and over ten times lower in 2.", "DFT refines only the potential's lowest saddle for a stage, unless that fails. "], "molecules": {"MoO2F2": {"spin": "singlet", "reacting_bonds": ["Mo–F 1.84 Å, order 0.82"], "charges_e": ["Mo +1.10"], "dipole_D": 0.82, "symmetry_number": 2}, "(CH3)2NNH2": {"spin": "singlet", "reacting_bonds": ["H–N 1.01 Å, order 0.99"], "dipole_D": 1.7, "symmetry_number": 1}, "MoO2(CH3N(CH3)NH)F": {"spin": "singlet", "reacting_bonds": ["Mo–N 2.00 Å, order 0.84; summed over that group's 2 donor atoms, 1.28"], "charges_e": ["Mo +0.93"], "dipole_D": 6.31, "symmetry_number": 1}, "HF": {"spin": "singlet", "reacting_bonds": ["H–F 0.93 Å, order 0.97"], "dipole_D": 1.9, "symmetry_number": 1}}, "reaction_enthalpy_at_298_K_kJ_mol": {"ωB97M-V": 5.5, "PW6B95-D3(BJ)": 1.7, "PBE0-D3(BJ)": 0.9, "r²SCAN-D4": 9.4, "CCSD(T)": -12.3, "range": "21.7 kJ/mol, of values near zero", "signs": "differ"}, "of_which_zero_point_kJ_mol": -6.9, "reaction_entropy_at_298_K_J_mol_K": -36.7, "ωB97M-V_reaction_free_energy_at_1_bar_kJ_mol": {"100 °C": 19.3, "200 °C": 22.8, "300 °C": 26.1, "400 °C": 29.2}, "paths": [{"whole_spin": "singlet", "tries": 128, "path": "The lowest found. A lower one may exist.", "stages": [{"saddle_between": "the reactants' complex and the products' complex, by descents on the potential, whose saddle is like this one", "imaginary_mode_cm-1": "620i", "enthalpy_over_the_free_reactants_at_298_K_kJ_mol": {"ωB97M-V": -1.4, "PW6B95-D3(BJ)": -1.6, "PBE0-D3(BJ)": -6.7, "r²SCAN-D4": -10.4, "CCSD(T)": -14.5, "range": "13.1 kJ/mol, of values near zero", "signs": "too near zero to tell"}, "of_which_zero_point_kJ_mol": -4.1, "entropy_at_298_K_J_mol_K": -187.8, "parting": ["Mo–F 2.35 Å, order 0.30", "H–N 1.28 Å, order 0.42"], "forming": ["Mo–N 2.08 Å, order 0.66; summed over that group's 2 donor atoms, 0.87", "H–F 1.14 Å, order 0.52"], "charge_on_the_first_reactants_atoms_e": -0.26, "structure_Å": "Mo 0.00 0.00 0.00; F -1.45 -1.15 -0.08; F -1.40 1.38 -1.28; O -0.20 1.10 1.24; O 1.30 -0.94 0.47; C -0.12 -0.18 -3.47; H -1.09 0.28 -3.25; H -0.29 -1.21 -3.82; H 0.40 0.40 -4.25; N 0.68 -0.24 -2.24; C 1.97 -0.90 -2.47; H 2.54 -0.38 -3.26; H 2.55 -0.93 -1.53; H 1.78 -1.94 -2.78; N 0.84 1.03 -1.60; H -0.33 1.55 -1.64; H 1.74 1.47 -1.74"}], "lowest_complexes_found": [{"what": "the reactants' complex", "enthalpy_over_the_free_reactants_at_298_K_kJ_mol": {"ωB97M-V": -105.0, "PW6B95-D3(BJ)": -100.4, "PBE0-D3(BJ)": -99.7, "r²SCAN-D4": -104.9, "range": "5.3 kJ/mol, 5% of their mean size", "signs": "agree"}, "entropy_at_298_K_J_mol_K": -185.3, "parting": ["Mo–F 1.91 Å, order 0.68", "H–N 1.02 Å, order 0.97"], "forming": ["Mo–N 2.30 Å, order 0.44", "H–F 2.08 Å, order 0.03"], "charge_on_the_first_reactants_atoms_e": -0.25}]}], "rates": {"°C": [100, 200, 300, 400], "log10_rate_constant_cm3_per_molecule_and_s": {"ωB97M-V": [-16.1, -15.9, -15.8, -15.7], "PW6B95-D3(BJ)": [-16.0, -15.9, -15.8, -15.7], "PBE0-D3(BJ)": [-15.3, -15.3, -15.3, -15.3], "r²SCAN-D4": [-14.8, -14.9, -15.0, -15.0], "CCSD(T)": [-14.2, -14.5, -14.6, -14.7], "range": [1.9, 1.4, 1.2, 1.0]}, "ωB97M-V_log10_chance_per_collision": [-6.6, -6.5, -6.4, -6.3], "ωB97M-V_limited_at_300_°C_by": "a saddle", "ωB97M-V_tunnelling_factor_at_the_highest_saddle": [1.0, 1.0, 1.0, 1.0]}, "run_times": ["search over shapes, conformers and spins, with the learned potential OrbMol-v2, 4 runs (2 to 15 atoms): 12 to 36 s each on 4 vCPUs (AMD EPYC, Intel Xeon).", "ωB97X-D3(BJ) relaxations and vibrations, and single points in four functionals, in PySCF, 2 runs (5 to 15 atoms): 117 to 1,645 s each on 8 vCPUs (AMD EPYC).", "ωB97X-D3(BJ) relaxations and vibrations, and single points in four functionals, in PySCF, 2 runs (2 to 12 atoms): 10 to 291 s each on 4 vCPUs (AMD EPYC).", "search for a reaction's path, with the learned potential OrbMol-v2, 2 runs (17 atoms): 464 to 550 s each on 16 vCPUs (AMD EPYC).", "ωB97X-D3(BJ) saddle search and vibrations, and single points in four functionals, in PySCF (17 atoms): 856 s on 16 vCPUs (AMD EPYC).", "ωB97X-D3(BJ) relaxation of a complex, its vibrations, and single points in four functionals, in PySCF (17 atoms): 870 s on 16 vCPUs (AMD EPYC).", "CCSD(T) in a triple-zeta basis, and MP2 in that and a quadruple-zeta one, in PySCF, 2 runs (15 to 17 atoms): 3,237 to 5,263 s each on 32 vCPUs (AMD EPYC, Intel Xeon).", "CCSD(T) in a triple-zeta basis, and MP2 in that and a quadruple-zeta one, in PySCF, 2 runs (5 to 12 atoms): 209 to 357 s each on 8 vCPUs (AMD EPYC).", "CCSD(T) in a triple-zeta basis, and MP2 in that and a quadruple-zeta one, in PySCF (2 atoms): 4 s on 4 vCPUs (AMD EPYC)."]}